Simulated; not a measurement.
{"reaction": "IrCl3F3 + HCl → IrCl4F2 + HF", "what": "Protolysis in the gas: the Cl of HCl takes the place of F on Ir, and that leaves with its H.", "about": "One reaction of two uncharged molecules in the gas. The first is a precursor for atomic layer or chemical vapour deposition, a fragment of one or the product of its earlier exchanges, and the other a co-reactant, etchant, by-product or radical that it may meet. Such reactions run where doses overlap, and are only analogues of those on a surface. The reaction was listed by rule, so the same pair may react faster in another way, and its molecules may never have been made. Each is taken as a monomer, though some, such as BH3 and many of Al's, dimerise. Formulas show which atoms are joined, and no multiple bonds.", "method": {"program": "PySCF 2.15.1, in Gaussian basis sets with density fitting. Elements beyond Kr have scalar-relativistic core potentials, and lighter ones no relativity.", "search": "The learned potential OrbMol-v2 searched each molecule's shapes, conformers and spins. It sought the path from random guesses with the bonds half made, and by drawing the free molecules together, and followed each saddle down on both sides. Isomers of one complex are taken to interconvert freely.", "structures": "The lowest few forms of each molecule and the lowest path's saddles were relaxed in ωB97X-D3(BJ), in def2-TZVP with def2-SVP on C and H. So were that path's intermediates, and the reactants' complex and the deepest one where the potential binds them by over 34 kJ/mol, in one whole spin. That functional also gave the harmonic vibrations (by finite differences), the dipoles, the Mayer bond orders and the Hirshfeld charges, whose free atoms are spherical, spin-restricted Hartree–Fock ones.", "energies": "Single points on those structures in def2-TZVPD, with no counterpoise correction. ωB97M-V is the main method, and each molecule has the spin that is lowest in it. Open shells are unrestricted, and so is a singlet saddle, pair's complex or molecule with a partly filled d shell, where ωB97X-D3(BJ) finds that lower. Those states were tested for stability only in that functional, from which the others start. The d⁰ molecules of Cr, Ru and Os were tested too, unless a doubt says otherwise, but are taken as open shells only where all four functionals prefer that by 8 kJ/mol or more, since exact exchange favours it. Other singlet molecules are restricted and untested. r²SCAN has no exact exchange, and usually puts barriers too low. Spin–orbit coupling is left out, but for the levels of free O, OH and halogen atoms, which are from separate first-order PBE0 runs in our DFT code.", "CCSD(T)": "On restricted Hartree–Fock orbitals with a frozen core, in def2-TZVPP, plus MP2's change on going to def2-QZVPP. It isn't extrapolated to a complete basis. Transition metals' outer s and p shells, and the d shells of Ga to Br and In to I, are correlated in these valence bases with no counterpoise correction, which overbinds their saddles and complexes (by up to 26 kJ/mol, or 39%, in a few tests in MP2).", "thermal_terms": "Ideal gases at 1 bar, of rigid rotors with unscaled harmonic vibrations, each in one conformer. The entropy of modes under about 100 cm⁻¹ is damped by Grimme's formula. All the methods share these terms.", "rates": "Transition-state theory from the free reactants over each saddle, with Eckart's tunnelling. That is in series with their meeting, as hard spheres 5 Å across, and with the products' parting, by detailed balance with such a meeting (or for a single product, with its falling apart at kT/h). They're forward rates, in the limit of high pressure, with any complex in a steady state. An error of 10 kJ/mol changes one eightfold at 300 °C. The shared entropies' error can be tenfold too, and isn't in the spread."}, "known_errors": ["Against measurements on small molecules, ωB97M-V missed three of our five marks. Its reaction enthalpies are off by 7 kJ/mol on average (8%) in 27 cases with no transition metal, which passed, and by 20 (24%) in 14 with one, which missed. Its 16 rates of abstraction are off threefold on average, which passed. Its 12 other rates are off twentyfold, and their changes between like cases by 106%, which missed. The worst are its only two of transition metals: Ti(NMe2)4 with NH3 is ten million times too slow, for no known reason, and Fe(CO)4 with H2, which changes spin, 20,000 times too fast. Its 20 activation energies are off by 7 kJ/mol (42%), which missed. In that order CCSD(T), which lacks that Ti case, is off by 6%, 16%, elevenfold, eightfold and 21%. Four more cases have no calculated rate. Nearly all the rates are of silanes and germanes, and none is of Mo, W, Ru, Rh or Ir, nor of an exchange between centres, a silylation, an addition to an oxo or a transfer of O.", "In 47 random cases with a rate, most of them small, a separate search from other random starts gave one over ten times higher in 1 (2%), by 300,000 times, and over ten times lower in 2.", "DFT refines only the potential's lowest saddle for a stage, unless that fails. "], "molecules": {"IrCl3F3": {"spin": "quartet", "other_spins_over_it_kJ_mol": {"doublet, as one determinant that mixes spins (⟨S²⟩ is 1.76 in ωB97M-V), so the pure spin's gap can be far from this": {"ωB97M-V": 20.1, "PW6B95-D3(BJ)": 37.8, "PBE0-D3(BJ)": 47.5, "r²SCAN-D4": 81.4}}, "reacting_bonds": ["Ir–F 1.87 Å, order 0.83"], "charges_e": ["Ir +0.63"], "dipole_D": 2.89, "symmetry_number": 3}, "HCl": {"spin": "singlet", "reacting_bonds": ["H–Cl 1.28 Å, order 0.99"], "dipole_D": 1.26, "symmetry_number": 1}, "IrCl4F2": {"spin": "quartet", "other_spins_over_it_kJ_mol": {"doublet, as one determinant that mixes spins (⟨S²⟩ is 1.76 in ωB97M-V), so the pure spin's gap can be far from this": {"ωB97M-V": 0.3, "PW6B95-D3(BJ)": 0.9, "PBE0-D3(BJ)": 0.7, "r²SCAN-D4": 1.3}}, "reacting_bonds": ["Ir–Cl 2.23 Å, order 1.03"], "charges_e": ["Ir +0.48"], "dipole_D": 1.44, "symmetry_number": 2}, "HF": {"spin": "singlet", "reacting_bonds": ["H–F 0.93 Å, order 0.97"], "dipole_D": 1.9, "symmetry_number": 1}}, "reaction_enthalpy_at_298_K_kJ_mol": {"ωB97M-V": -32.2, "PW6B95-D3(BJ)": -22.0, "PBE0-D3(BJ)": -14.2, "r²SCAN-D4": 29.8, "CCSD(T)": -17.9, "range": "62.0 kJ/mol, 267% of their mean size", "signs": "differ"}, "of_which_zero_point_kJ_mol": 3.5, "reaction_entropy_at_298_K_J_mol_K": 3.4, "ωB97M-V_reaction_free_energy_at_1_bar_kJ_mol": {"100 °C": -33.4, "200 °C": -33.7, "300 °C": -33.9, "400 °C": -34.2}, "paths": [{"whole_spin": "quartet", "tries": 192, "path": "The lowest found. A lower one may exist.", "stages": [{"imaginary_mode_cm-1": "131i", "enthalpy_over_the_free_reactants_at_298_K_kJ_mol": {"ωB97M-V": 22.6, "PW6B95-D3(BJ)": 37.2, "PBE0-D3(BJ)": 46.8, "r²SCAN-D4": 84.5, "CCSD(T)": 46.6, "range": "61.9 kJ/mol, 130% of their mean size", "signs": "agree"}, "of_which_zero_point_kJ_mol": 8.2, "entropy_at_298_K_J_mol_K": -118.0, "parting": ["Ir–F 2.86 Å, order 0.11", "H–Cl 2.18 Å, order 0.08"], "forming": ["Ir–Cl 3.02 Å, order 0.19", "H–F 0.94 Å, order 0.91"], "other_bonds_between_the_two": ["Cl–Cl 2.54 Å, order 0.46"], "charge_on_the_first_reactants_atoms_e": -0.06, "spin_on_them": 2.38, "structure_Å": "Ir 0.00 0.00 0.00; Cl 0.70 -1.32 -1.65; Cl 1.76 -0.53 1.18; Cl -0.78 1.41 1.68; F -2.21 -0.57 -1.71; F 0.79 1.46 -0.79; F -1.07 -1.32 0.71; Cl -2.26 1.99 -0.30; H -2.72 0.14 -1.36"}]}], "rates": {"°C": [100, 200, 300, 400], "log10_rate_constant_cm3_per_molecule_and_s": {"ωB97M-V": [-15.8, -15.0, -14.5, -14.1], "PW6B95-D3(BJ)": [-17.9, -16.6, -15.8, -15.2], "PBE0-D3(BJ)": [-19.2, -17.7, -16.7, -16.0], "r²SCAN-D4": [-24.5, -21.9, -20.1, -18.9], "CCSD(T)": [-19.2, -17.7, -16.7, -15.9], "range": [8.7, 6.9, 5.6, 4.8]}, "ωB97M-V_log10_chance_per_collision": [-6.4, -5.6, -5.2, -4.8], "ωB97M-V_limited_at_300_°C_by": "a saddle", "ωB97M-V_tunnelling_factor_at_the_highest_saddle": [1.0, 1.0, 1.0, 1.0]}, "doubts": ["An open 5d shell has strong spin–orbit coupling, which is left out, and can move these energies by tens of kJ/mol."], "run_times": ["search over shapes, conformers and spins, with the learned potential OrbMol-v2, 4 runs (2 to 7 atoms): 10 to 47 s each on 4 vCPUs (AMD EPYC).", "ωB97X-D3(BJ) relaxations and vibrations, and single points in four functionals, in PySCF, 2 runs (7 atoms): 12,468 to 13,148 s each on 16 vCPUs (AMD EPYC).", "ωB97X-D3(BJ) relaxations and vibrations, and single points in four functionals, in PySCF, 2 runs (2 atoms): 8 to 10 s each on 4 vCPUs (AMD EPYC).", "search for a reaction's path, with the learned potential OrbMol-v2, 2 runs (9 atoms): 232 to 387 s each on 16 vCPUs (AMD EPYC).", "ωB97X-D3(BJ) saddle search and vibrations, and single points in four functionals, in PySCF, 2 runs (9 atoms): 3,866 to 13,945 s each on 8 vCPUs (AMD EPYC).", "ωB97X-D3(BJ) relaxation of a complex, its vibrations, and single points in four functionals, in PySCF, 2 runs (9 atoms): 2,453 to 3,150 s each on 8 vCPUs (AMD EPYC).", "CCSD(T) in a triple-zeta basis, and MP2 in that and a quadruple-zeta one, in PySCF, 2 runs (7 to 9 atoms): 9,591 to 23,790 s each on 32 vCPUs (AMD EPYC, Intel Xeon).", "CCSD(T) in a triple-zeta basis, and MP2 in that and a quadruple-zeta one, in PySCF (7 atoms): 8,235 s on 16 vCPUs (AMD EPYC).", "CCSD(T) in a triple-zeta basis, and MP2 in that and a quadruple-zeta one, in PySCF, 2 runs (2 atoms): 4 s each on 4 vCPUs (AMD EPYC)."]}